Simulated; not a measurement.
{"reaction": "NiHCl + AlH3 → NiH2 + AlH2Cl", "what": "Exchange of ligands in the gas: Cl on Ni changes places with H on the Al of AlH3.", "about": "One reaction of two uncharged molecules in the gas. The first is a precursor for atomic layer or chemical vapour deposition, a fragment of one or the product of its earlier exchanges, and the other a co-reactant, etchant, by-product or radical that it may meet. Such reactions run where doses overlap, and are only analogues of those on a surface. The reaction was listed by rule, so the same pair may react faster in another way, and its molecules may never have been made. Each is taken as a monomer, though some, such as BH3 and many of Al's, dimerise. Formulas show which atoms are joined, and no multiple bonds.", "method": {"program": "PySCF 2.15.1, in Gaussian basis sets with density fitting. Elements beyond Kr have scalar-relativistic core potentials, and lighter ones no relativity.", "search": "The learned potential OrbMol-v2 searched each molecule's shapes, conformers and spins. It sought the path from random guesses with the bonds half made, and by drawing the free molecules together, and followed each saddle down on both sides. Isomers of one complex are taken to interconvert freely.", "structures": "The lowest few forms of each molecule and the lowest path's saddles were relaxed in ωB97X-D3(BJ), in def2-TZVP with def2-SVP on C and H. So were that path's intermediates, and the reactants' complex and the deepest one where the potential binds them by over 34 kJ/mol, in one whole spin. That functional also gave the harmonic vibrations (by finite differences), the dipoles, the Mayer bond orders and the Hirshfeld charges, whose free atoms are spherical, spin-restricted Hartree–Fock ones.", "energies": "Single points on those structures in def2-TZVPD, with no counterpoise correction. ωB97M-V is the main method, and each molecule has the spin that is lowest in it. Open shells are unrestricted, and so is a singlet saddle, pair's complex or molecule with a partly filled d shell, where ωB97X-D3(BJ) finds that lower. Those states were tested for stability only in that functional, from which the others start. The d⁰ molecules of Cr, Ru and Os were tested too, unless a doubt says otherwise, but are taken as open shells only where all four functionals prefer that by 8 kJ/mol or more, since exact exchange favours it. Other singlet molecules are restricted and untested. r²SCAN has no exact exchange, and usually puts barriers too low. Spin–orbit coupling is left out, but for the levels of free O, OH and halogen atoms, which are from separate first-order PBE0 runs in our DFT code.", "CCSD(T)": "On restricted Hartree–Fock orbitals with a frozen core, in def2-TZVPP, plus MP2's change on going to def2-QZVPP. It isn't extrapolated to a complete basis. Transition metals' outer s and p shells, and the d shells of Ga to Br and In to I, are correlated in these valence bases with no counterpoise correction, which overbinds their saddles and complexes (by up to 26 kJ/mol, or 39%, in a few tests in MP2).", "thermal_terms": "Ideal gases at 1 bar, of rigid rotors with unscaled harmonic vibrations, each in one conformer. The entropy of modes under about 100 cm⁻¹ is damped by Grimme's formula. All the methods share these terms.", "rates": "Transition-state theory from the free reactants over each saddle, with Eckart's tunnelling. That is in series with their meeting, as hard spheres 5 Å across, and with the products' parting, by detailed balance with such a meeting (or for a single product, with its falling apart at kT/h). They're forward rates, in the limit of high pressure, with any complex in a steady state. An error of 10 kJ/mol changes one eightfold at 300 °C. The shared entropies' error can be tenfold too, and isn't in the spread."}, "known_errors": ["Against measurements on small molecules, ωB97M-V missed three of our five marks. Its reaction enthalpies are off by 7 kJ/mol on average (8%) in 27 cases with no transition metal, which passed, and by 20 (24%) in 14 with one, which missed. Its 16 rates of abstraction are off threefold on average, which passed. Its 12 other rates are off twentyfold, and their changes between like cases by 106%, which missed. The worst are its only two of transition metals: Ti(NMe2)4 with NH3 is ten million times too slow, for no known reason, and Fe(CO)4 with H2, which changes spin, 20,000 times too fast. Its 20 activation energies are off by 7 kJ/mol (42%), which missed. In that order CCSD(T), which lacks that Ti case, is off by 6%, 16%, elevenfold, eightfold and 21%. Four more cases have no calculated rate. Nearly all the rates are of silanes and germanes, and none is of Mo, W, Ru, Rh or Ir, nor of an exchange between centres, a silylation, an addition to an oxo or a transfer of O.", "In 47 random cases with a rate, most of them small, a separate search from other random starts gave one over ten times higher in 1 (2%), by 300,000 times, and over ten times lower in 2.", "DFT refines only the potential's lowest saddle for a stage, unless that fails. "], "molecules": {"NiHCl": {"spin": "triplet", "other_spins_over_it_kJ_mol": {"singlet, as one determinant that mixes spins (⟨S²⟩ is 0.75 in ωB97M-V), so the pure spin's gap can be twice this": {"ωB97M-V": 43.7, "PW6B95-D3(BJ)": 40.1, "PBE0-D3(BJ)": 46.0, "r²SCAN-D4": 38.9}}, "reacting_bonds": ["Ni–Cl 2.12 Å, order 0.98"], "charges_e": ["Ni +0.42"], "dipole_D": 2.62, "symmetry_number": 1}, "AlH3": {"spin": "singlet", "reacting_bonds": ["Al–H 1.59 Å, order 0.95"], "charges_e": ["Al +0.49"], "dipole_D": 0.0, "symmetry_number": 6}, "NiH2": {"spin": "triplet", "other_spins_over_it_kJ_mol": {"singlet": {"ωB97M-V": 4.8, "PW6B95-D3(BJ)": 4.3, "PBE0-D3(BJ)": 11.1, "r²SCAN-D4": -6.2}}, "reacting_bonds": ["Ni–H 1.54 Å, order 0.93"], "charges_e": ["Ni +0.29"], "dipole_D": 1.99, "symmetry_number": 2}, "AlH2Cl": {"spin": "singlet", "reacting_bonds": ["Al–Cl 2.10 Å, order 1.18"], "charges_e": ["Al +0.52"], "dipole_D": 1.3, "symmetry_number": 2}}, "reaction_enthalpy_at_298_K_kJ_mol": {"ωB97M-V": -15.9, "PW6B95-D3(BJ)": -12.6, "PBE0-D3(BJ)": -12.9, "r²SCAN-D4": -18.5, "CCSD(T)": -8.9, "range": "9.6 kJ/mol, 70% of their mean size", "signs": "agree"}, "of_which_zero_point_kJ_mol": -0.9, "reaction_entropy_at_298_K_J_mol_K": 1.5, "ωB97M-V_reaction_free_energy_at_1_bar_kJ_mol": {"100 °C": -16.4, "200 °C": -16.6, "300 °C": -16.7, "400 °C": -16.9}, "paths": [{"whole_spin": "triplet", "tries": 64, "path": "The lowest found. A lower one may exist.", "stages": [{"no_barrier": "On the potential the free reactants can fall together into the products' complex with no barrier. ωB97X-D3(BJ) single points at 24 places on that approach, from +2 to -207 kJ/mol over those molecules in their lowest spins, show none over 4 kJ/mol, though one between two of them wouldn't show, and that functional and basis tend to bind more than ωB97M-V does."}], "lowest_complexes_found": [{"what": "the products' complex", "enthalpy_over_the_free_reactants_at_298_K_kJ_mol": {"ωB97M-V": -165.2, "PW6B95-D3(BJ)": -170.8, "PBE0-D3(BJ)": -175.8, "r²SCAN-D4": -196.5, "range": "31.3 kJ/mol, 18% of their mean size", "signs": "agree"}, "entropy_at_298_K_J_mol_K": -142.8, "parting": ["Ni–Cl 3.82 Å, order 0.02", "Al–H 1.74 Å, order 0.51"], "forming": ["Ni–H 1.66 Å, order 0.46", "Al–Cl 2.11 Å, order 1.13"], "other_bonds_between_the_two": ["Ni–Al 2.42 Å, order 0.46", "Ni–H 1.66 Å, order 0.46"], "charge_on_the_first_reactants_atoms_e": -0.07, "spin_on_them": 1.8}, {"what": "the reactants' complex", "enthalpy_over_the_free_reactants_at_298_K_kJ_mol": {"ωB97M-V": -163.3, "PW6B95-D3(BJ)": -170.7, "PBE0-D3(BJ)": -174.7, "r²SCAN-D4": -184.9, "range": "21.6 kJ/mol, 12% of their mean size", "signs": "agree"}, "entropy_at_298_K_J_mol_K": -146.4, "parting": ["Ni–Cl 2.11 Å, order 1.04", "Al–H 1.76 Å, order 0.46"], "forming": ["Ni–H 1.65 Å, order 0.50", "Al–Cl 4.58 Å, order 0.03"], "other_bonds_between_the_two": ["Ni–Al 2.46 Å, order 0.48", "H–Al 1.76 Å, order 0.46"], "charge_on_the_first_reactants_atoms_e": 0.0, "spin_on_them": 1.85}]}], "rates": {"no_saddle": "The methods enter only by the reaction's free energy, so their agreement says nothing of the rate's error.", "°C": [100, 200, 300, 400], "log10_rate_constant_cm3_per_molecule_and_s": {"ωB97M-V": [-9.3, -9.3, -9.3, -9.2], "PW6B95-D3(BJ)": [-9.3, -9.3, -9.3, -9.2], "PBE0-D3(BJ)": [-9.3, -9.3, -9.3, -9.2], "r²SCAN-D4": [-9.3, -9.3, -9.3, -9.2], "CCSD(T)": [-9.4, -9.3, -9.3, -9.3], "range": [0.1, 0.0, 0.0, 0.1]}, "ωB97M-V_log10_chance_per_collision": [0.0, 0.0, 0.0, 0.0], "ωB97M-V_limited_at_300_°C_by": "the reactants' meeting, so this is only a ceiling, and the need to line up can make the real rate far lower"}, "doubts": ["Some of these results are doubtful; see the notes after them."], "notes_on_the_results": {"doubts": ["CCSD(T) is unsure for NiHCl, whose T1 diagnostic is 0.046.", "CCSD(T) is unsure for NiH2, whose T1 diagnostic is 0.069.", "NiH2 is lower as a singlet in r²SCAN-D4 (6 kJ/mol), but every method's values are for the triplet.", "At 100 °C and 1 bar a complex's free energy in ωB97M-V is 95 kJ/mol under both the free reactants' and the products'. So once collisions have cooled it the pair can be held there, and the products may come far more slowly than this rate, which counts only free reactants."]}, "run_times": ["search over shapes, conformers and spins, with the learned potential OrbMol-v2, 4 runs (3 to 4 atoms): 10 to 14 s each on 4 vCPUs (AMD EPYC, Intel Xeon).", "ωB97X-D3(BJ) relaxations and vibrations, and single points in four functionals, in PySCF, 2 runs (3 atoms): 75 to 128 s each on 16 vCPUs (AMD EPYC).", "ωB97X-D3(BJ) relaxations and vibrations, and single points in four functionals, in PySCF, 2 runs (4 atoms): 15 to 25 s each on 4 vCPUs (AMD EPYC).", "search for a reaction's path, with the learned potential OrbMol-v2 (7 atoms): 146 s on 16 vCPUs (Intel Xeon).", "ωB97X-D3(BJ) single points along a path, in PySCF (7 atoms): 1,052 s on 4 vCPUs (Intel Xeon).", "ωB97X-D3(BJ) relaxation of a complex, its vibrations, and single points in four functionals, in PySCF, 2 runs (7 atoms): 444 to 609 s each on 4 vCPUs (Intel Xeon).", "CCSD(T) in a triple-zeta basis, and MP2 in that and a quadruple-zeta one, in PySCF, 4 runs (3 to 4 atoms): 7 to 320 s each on 4 vCPUs (AMD EPYC, Intel Xeon)."]}